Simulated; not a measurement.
{"formula": "Sc4Al3Sn", "space_group": "Pmm2", "property": "plasma frequency and Fermi velocity", "method": {"name": "r²SCAN", "program": "The DFT code and BoltzTraP2 26.3.1", "known_error": "In our tests on 28 metals, its plasma frequencies missed the measured ones by 13% in the median and were mostly too high, most of all in the magnets Fe and FeSn, at 1.7 and 2.6 times the measured."}, "notes": ["BoltzTraP2 interpolated the bands from 516 irreducible k-points. The sums over the Fermi surface are at 300 K, without spin–orbit coupling. The plasma frequency is Drude's, unscreened. All electrons are taken to have one mean free path λ, which isn't calculated. Correlations that make electrons heavier are left out."], "values": {"plasma_frequency_eV": 3.01, "rms_fermi_velocity_1e5_m_per_s": 3.04, "resistivity_times_mean_free_path_1e-16_ohm_m2": 17.5, "lowest_plasma_frequency_eV": 2.37, "highest_plasma_frequency_eV": 3.82, "resistivity_times_mean_free_path_along_best_axis_1e-16_ohm_m2": 11.0, "resistivity_times_mean_free_path_along_worst_axis_1e-16_ohm_m2": 27.5}, "structure": {"cell": {"a": 4.014, "b": 4.152, "c": 10.521}, "sites": [["Sc", "1a", 0, 0, 0], ["Sc", "1b", 0, 0.5, 0.5037], ["Sc", "1c", 0.5, 0, 0.2819], ["Sc", "1d", 0.5, 0.5, 0.7709], ["Al", "1a", 0, 0, 0.7194], ["Al", "1b", 0, 0.5, 0.2279], ["Al", "1c", 0.5, 0, 0.5617], ["Sn", "1d", 0.5, 0.5, 0.0545]], "relaxed_in": "r²SCAN", "starting_structure": "a guess, made by putting other elements into a known structure and scaling its cell"}, "ground_state": {"method": "r²SCAN", "program": "dft", "energy_above_hull_meV_per_atom": 125, "magnetic_order": "none"}, "notes_on_the_results": {"notes": ["The plasma frequency is 3.82 eV along a, 2.63 along c and 2.37 along b, with a root mean square of 3.01. On their own k-mesh, these sums have 0.82 states per eV and atom at the Fermi level.", "The resistivity times λ is 11.0 × 10⁻¹⁶ Ω m² along a, 22.8 along c and 27.5 along b, with a harmonic mean of 17.5."]}, "run_times": {"this_property": ["r²SCAN single point with band energies (8 atoms, 240 k-points, bands at 82 k-points): 18 s on 4 vCPUs (AMD EPYC).", "r²SCAN single point with band energies, 4 runs (8 atoms, 240 k-points): from 11 s (bands at 210 k-points) to 24 s (bands at 320 k-points) on 16 vCPUs (AMD EPYC), summing to 65 s.", "BoltzTraP2, band interpolation and Boltzmann transport, 3 runs (8 atoms, 8 bands): from 3 s (82 irreducible k-points) to 6 s (210 irreducible k-points) on 4 vCPUs (AMD EPYC), summing to 14 s.", "Together these used 19 vCPU-minutes."]}}